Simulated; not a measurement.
{"property": "how strain changes a point defect's energies", "host": "α-Al2O3", "formula": "Al2O3", "defect": "Mg on a site of Al paired with Y on a site of Al", "symbol": "Mg_Al–Y_Al", "method": "Plane-wave PAW DFT, in a supercell of 190 sites with one k-point away from Γ, Gaussian smearing of 0.01 eV and no symmetry, at 0 K and without vibrations, dispersion or spin–orbit coupling. Each charge starts from its own lowest site, structure and spin, which a search of many sites, rebonded shapes and random moves had found in r²SCAN and HSE06, without strain and with an older build. HSE06 relaxed the atoms to 0.005 eV/Å without strain, and to 0.01 at each strain of the series. DD-r²SCAN, r²SCAN and HSEsol each moved the atoms again, without strain. Each method has its own lattice and elastic constants, and its cutoff's middle is 510 eV in HSE06, 570 eV in DD-r²SCAN, 570 eV in r²SCAN and 570 eV in HSEsol. DD-r²SCAN is a dielectric-dependent global hybrid on r²SCAN, whose 32.2% of exact exchange is the inverse of r²SCAN's optical permittivity. G₀W₀ gives only the slope of the host's gap, on r²SCAN's orbitals and lattice and among 4×4×4 k-points. Each relaxed cell was searched for lower electronic states, with an open shell's net spin held. A strained one starts from the unstrained structure and magnetic order, so another form may come lower under strain. Dipoles come from the stress less the perfect supercell's, averaged over the defect's own symmetry. Charged formation energies have Kumagai and Oba's correction, with r²SCAN's static permittivity and its slope in the strain. Their dipoles take the band edge's own slope, in place of the program's estimated offset.", "known_error": "Against measurements, and as a share of their mean size, HSE06 missed the volumes of 12 dopants in Si, Ge, GaAs and diamond by 20% on average, the pressure shifts of 16 levels in Si, Ge, GaAs and InP by 19%, and the traceless dipoles of 6 defects in Si and diamond by 26%, with every clear sign right. Most of those levels' shifts are largely the band's own. No other host was checked, and so no oxide or nitride.", "definitions": "Strain and stress are positive in tension. The conventional cell's a lies along x and its b in the plane of x and y, and tensors are listed as xx, yy, zz, yz, xz and xy. The elastic dipole is minus the formation energy's slope in the strain, with the atoms' chemical potentials fixed. The relaxation volume is that energy's slope in the pressure, where 1 Å³ is 6.24 meV/GPa. It's the crystal's change of volume at a fixed number of sites. An atom's listed neighbours are only its nearest, and may leave out bonds that are over about a tenth longer. A charged defect's values depend on where its electrons go, and have the Fermi level tied to the valence band's top unless they name the conduction band. Where a strain splits either edge, dipoles and slopes take its mean, while the series takes the highest valence state and the lowest conduction one. Under biaxial strain the crystal is a film on the named plane with a free face, and under uniaxial stress a bar along the named direction with free sides, both by linear elasticity. Slopes are for the printed orientation under each equivalent plane or direction. The series takes at each sign the one that lowers the energy most, as if the defect could turn. Each charge is oriented and turned by itself, so the difference of two charges' printed slopes needn't be a level's. The values hold only for the printed form and its copies under the host's symmetry. Any form on an unlike site or along an unlike bond wasn't strained, though it can lie close in energy and have slopes of the other sign.", "notes": ["By the search it can also take the charge +2, at which it wasn't strained.", "All the methods share a supercell and k-point that needn't have the host's symmetry. Where an unpaired electron has nearly equal orbitals to choose from, that can pick one or turn the dipole.", "r²SCAN has no value for the charge +1, since its spin was shared out differently."], "host_crystal": {"space_group": "R-3c", "a_b_c_Å": {"HSE06": [4.753, 4.753, 12.98], "DD-r²SCAN": [4.719, 4.719, 12.89], "r²SCAN": [4.759, 4.759, 12.996], "HSEsol": [4.73, 4.73, 12.906]}, "volume_per_atom_Å3": {"HSE06": 8.46, "DD-r²SCAN": 8.29, "r²SCAN": 8.5, "HSEsol": 8.34}, "bulk_modulus_GPa": {"HSE06": 258, "DD-r²SCAN": 277, "r²SCAN": 255, "HSEsol": 266}, "elastic_constants_in_HSE06_GPa": {"C11": 500, "C12": 166, "C13": 121, "C14": 21, "C24": -21, "C33": 503, "C44": 150, "C56": 21, "C66": 167}, "band_gap_eV": {"HSE06": 8.17, "DD-r²SCAN": 10.51, "r²SCAN": 7.15, "HSEsol": 8.29}, "gap_under_pressure_meV_per_GPa": {"HSE06": 51.3, "DD-r²SCAN": 50.2, "r²SCAN": 49.6, "HSEsol": 49.6, "G₀W₀": 56.8}, "dipole_to_add_per_unit_charge_for_the_conduction_band_in_HSE06_eV": [17.6, 17.6, 5.3, 0.0, 0.0, 0.0]}, "states": [{"charge": 1, "net_spin_μB": 2, "structure_in_HSE06": {"point_group_within_0.04_Å": "1", "in_words": "One Y has 3 O at 2.06 to 2.12 Å, 3 O at 2.28 to 2.33 Å and 3 Al at 2.93 to 2.97 Å, and lies 0.37 Å from a site of Al, which in the perfect crystal has 6 neighbours at a mean 1.91 Å. One Mg has 4 O at 1.88 to 1.99 Å, and lies 0.36 Å from a site of Al, which in the perfect crystal has 6 neighbours at a mean 1.91 Å. The host's other largest moves are O by 0.51 Å and O by 0.30 Å. The largest moments, in μB, are 0.67 on O, 0.56 on O and 0.30 on O.", "nearest_atoms_Å": ["Y -1.14 0.67 -1.08", "Mg 1.14 -0.67 1.08", "O 0.17 -2.17 1.66", "O 2.96 -0.73 1.56", "O 0.38 1.01 1.52", "O 0.07 -0.99 -0.57", "O -3.14 0.65 -0.58", "O -0.34 2.50 -0.56", "O -1.97 -0.56 -2.81", "O 0.34 0.69 -2.81", "O -1.91 2.05 -2.79", "O 1.99 -1.94 -0.77", "O 1.95 0.81 -0.77", "Al 1.25 -0.71 -2.07", "Al -3.62 -0.64 -1.95", "Al -1.21 0.74 -4.05"]}, "Bader_charges_and_volumes_in_HSE06": "Y +2.22 e and 10.9 Å³; Mg +1.74 e and 4.5 Å³; the perfect host's Al +2.59 e and 3.1 Å³; the perfect host's O -1.72 e and 12.0 Å³", "elastic_dipole_eV": {"HSE06": [29.8, 34.0, 28.6, 2.9, -0.5, 2.2], "DD-r²SCAN": [32.5, 37.5, 29.7, 3.1, -1.3, 2.7], "HSEsol": [29.5, 33.7, 27.8, 2.9, -0.2, 2.0]}, "relaxation_volume_Å3": {"HSE06": 19.1, "DD-r²SCAN": 19.2, "HSEsol": 18.2}, "relaxation_volume_with_the_Fermi_level_at_the_conduction_band_Å3": {"HSE06": 27.3, "DD-r²SCAN": 27.2, "HSEsol": 26.2}, "slopes_of_the_formation_energy": {"meV_per_%_of_biaxial_strain": {"(0 0 1)": {"HSE06": -500, "DD-r²SCAN": -556, "HSEsol": -492}}, "meV_per_%_of_strain_under_uniaxial_stress": {"[1 0 0]": {"HSE06": -142, "DD-r²SCAN": -158, "HSEsol": -141}, "[0 1 0]": {"HSE06": -166, "DD-r²SCAN": -183, "HSEsol": -167}, "[1 1 0]": {"HSE06": -217, "DD-r²SCAN": -247, "HSEsol": -212}}}}, {"charge": 0, "net_spin_μB": 1, "structure_in_HSE06": {"point_group_within_0.04_Å": "1", "in_words": "One Y has 3 O at 2.06 to 2.10 Å, 3 O at 2.27 to 2.33 Å and 4 Al at 2.88 to 2.99 Å, and lies 0.36 Å from a site of Al, which in the perfect crystal has 6 neighbours at a mean 1.91 Å. One Mg has 5 O at 1.90 to 2.14 Å, and lies 0.19 Å from a site of Al, which in the perfect crystal has 6 neighbours at a mean 1.91 Å. The host's other largest moves are O by 0.50 Å and O by 0.30 Å. The largest moments, in μB, are 0.56 on O and 0.27 on O.", "nearest_atoms_Å": ["Y -1.17 0.64 -1.00", "Mg 1.17 -0.64 1.00", "O 2.93 -0.80 1.69", "O 0.33 0.96 1.62", "O 0.16 -2.15 1.73", "O -0.04 -1.07 -0.52", "O -0.37 2.47 -0.48", "O -3.17 0.62 -0.48", "O 1.86 0.64 -0.57", "O -2.02 -0.59 -2.72", "O 0.29 0.66 -2.74", "O 1.95 -2.01 -0.66", "O -1.95 2.03 -2.70", "Al 1.22 -0.69 -1.91", "Al -3.66 -0.67 -1.86", "Al -1.23 0.71 -3.96", "Al -1.23 3.51 -1.85"]}, "Bader_charges_and_volumes_in_HSE06": "Y +2.21 e and 10.9 Å³; Mg +1.74 e and 4.3 Å³", "elastic_dipole_eV": {"HSE06": [28.6, 32.6, 21.5, 1.1, 0.2, 2.1], "DD-r²SCAN": [31.4, 35.4, 22.2, 1.5, 0.6, 1.8], "r²SCAN": [29.0, 32.4, 20.2, 0.7, -0.2, 1.8], "HSEsol": [28.2, 32.5, 20.7, 1.1, 0.0, 2.2]}, "relaxation_volume_Å3": {"HSE06": 17.0, "DD-r²SCAN": 17.0, "r²SCAN": 16.9, "HSEsol": 16.2}, "slopes_of_the_formation_energy": {"meV_per_%_of_biaxial_strain": {"(0 0 1)": {"HSE06": -508, "DD-r²SCAN": -562, "r²SCAN": -518, "HSEsol": -503}}, "meV_per_%_of_strain_under_uniaxial_stress": {"[1 0 0]": {"HSE06": -150, "DD-r²SCAN": -170, "r²SCAN": -159, "HSEsol": -148}, "[0 1 0]": {"HSE06": -169, "DD-r²SCAN": -193, "r²SCAN": -174, "HSEsol": -168}, "[1 1 0]": {"HSE06": -216, "DD-r²SCAN": -231, "r²SCAN": -215, "HSEsol": -216}}}}, {"charge": -1, "net_spin_μB": 0, "structure_in_HSE06": {"point_group_within_0.1_Å": "1", "in_words": "One Y has 6 O at 2.04 to 2.30 Å, 1 Mg at 2.89 Å and 3 Al at 2.89 to 2.94 Å, and lies 0.27 Å from a site of Al, which in the perfect crystal has 6 neighbours at a mean 1.91 Å. One Mg has 6 O at 1.91 to 2.11 Å and 3 Al at 2.71 to 2.76 Å, and lies on a site of Al, which in the perfect crystal has 6 neighbours at a mean 1.91 Å. The host's other largest moves are O by 0.33 Å and O by 0.33 Å.", "nearest_atoms_Å": ["Mg 1.19 0.70 0.42", "Y -1.19 -0.70 -0.42", "O 2.92 0.52 1.21", "O 0.36 2.27 1.20", "O 0.22 -0.77 1.29", "O -0.20 0.95 -1.09", "O -0.36 -2.49 -1.04", "O -3.18 -0.60 -1.04", "O 1.87 -0.64 -1.04", "O 1.96 2.00 -1.05", "O -2.05 0.58 1.24", "O -1.99 -2.08 1.24", "Al 1.18 0.72 -2.29", "Al 1.14 3.38 -0.17", "Al 3.49 -0.71 -0.15", "Al -1.23 -0.74 2.47", "Al -1.23 -3.53 0.35", "Al -3.67 0.68 0.35"]}, "Bader_charges_and_volumes_in_HSE06": "Y +2.20 e and 10.8 Å³; Mg +1.74 e and 4.2 Å³", "elastic_dipole_eV": {"HSE06": [34.0, 36.6, 18.5, -1.4, -0.1, -0.8], "DD-r²SCAN": [36.2, 38.9, 19.2, -1.5, -0.1, -0.8], "r²SCAN": [33.8, 36.5, 17.6, -1.4, -0.1, -0.8], "HSEsol": [34.1, 36.6, 17.6, -1.4, -0.1, -0.7]}, "relaxation_volume_Å3": {"HSE06": 18.2, "DD-r²SCAN": 18.0, "r²SCAN": 18.1, "HSEsol": 17.5}, "relaxation_volume_with_the_Fermi_level_at_the_conduction_band_Å3": {"HSE06": 10.0, "DD-r²SCAN": 9.9, "r²SCAN": 10.2, "HSEsol": 9.5}, "slopes_of_the_formation_energy": {"meV_per_%_of_biaxial_strain": {"(0 0 1)": {"HSE06": -617, "DD-r²SCAN": -659, "r²SCAN": -620, "HSEsol": -619}}, "meV_per_%_of_strain_under_uniaxial_stress": {"[1 0 0]": {"HSE06": -202, "DD-r²SCAN": -217, "r²SCAN": -204, "HSEsol": -204}, "[0 1 0]": {"HSE06": -232, "DD-r²SCAN": -249, "r²SCAN": -234, "HSEsol": -233}, "[1 1 0]": {"HSE06": -215, "DD-r²SCAN": -231, "r²SCAN": -218, "HSEsol": -217}}}}], "levels": [{"transition": "(+1/0)", "above_the_valence_band_eV": {"HSE06": 0.41, "DD-r²SCAN": 1.4, "HSEsol": 0.34}, "growth_of_its_distance_from_the_valence_band_meV_per_GPa": {"HSE06": -13, "DD-r²SCAN": -13, "HSEsol": -12}, "growth_of_its_distance_from_the_conduction_band_meV_per_GPa": {"HSE06": 64, "DD-r²SCAN": 64, "HSEsol": 62}}, {"transition": "(0/-1)", "notes": ["These charges' lowest forms are different centres, on unlike sites, along unlike axes or with their parts exchanged. So this level and its shifts hold only if the defect can move from one to the other."], "above_the_valence_band_eV": {"HSE06": 1.1, "DD-r²SCAN": 2.09, "r²SCAN": 0.53, "HSEsol": 1.1}, "growth_of_its_distance_from_the_valence_band_meV_per_GPa": {"HSE06": 8, "DD-r²SCAN": 6, "r²SCAN": 8, "HSEsol": 8}, "growth_of_its_distance_from_the_conduction_band_meV_per_GPa": {"HSE06": 44, "DD-r²SCAN": 44, "r²SCAN": 42, "HSEsol": 42}}], "agreement_of_the_methods": "Each of the defect's volumes and slopes has 3 to 4 methods. Of the 21 that aren't close to zero, they agree on every sign, and their range is a median 7% of the largest size. They agree on the order of the charges' volumes.", "series_in_HSE06": {"hydrostatic_pressure": {"volume_change_%": [-1.5, 0.0, 1.5], "pressure_GPa": [3.99, 0.0, -3.74], "band_gap_eV": [8.369, 8.17, 7.973], "charge_+1": {"change_in_formation_energy_meV": [461, 0, -458], "the_same_at_the_conduction_band_meV": [660, 0, -655], "mean_distance_from_Y_to_its_5_nearest_O_Å": [2.153, 2.161, 2.168], "mean_distance_from_Mg_to_its_4_nearest_O_Å": [1.902, 1.911, 1.921]}, "charge_0": {"change_in_formation_energy_meV": [412, 0, -408], "mean_distance_from_Y_to_its_5_nearest_O_Å": [2.15, 2.157, 2.165], "mean_distance_from_Mg_to_its_4_nearest_O_Å": [1.93, 1.94, 1.951]}, "charge_-1": {"change_in_formation_energy_meV": [444, 0, -437], "mean_distance_from_Y_to_its_5_nearest_O_Å": [2.127, 2.135, 2.143], "mean_distance_from_Mg_to_its_6_nearest_O_Å": [2.004, 2.017, 2.031]}, "(+1/0)_above_the_valence_band_eV": [0.361, 0.41, 0.459], "(0/-1)_between_different_centres_above_the_valence_band_eV": [1.133, 1.101, 1.073]}, "biaxial_strain_on_(0 0 1)": {"strain_%": [-2.0, -1.0, 0.0, 1.0, 2.0], "stress_GPa": [-13.01, -6.29, 0.0, 5.88, 11.37], "volume_change_per_unit_strain": 1.52, "band_gap_eV": [8.594, 8.408, 8.17, 7.843, 7.519], "rise_of_the_valence_top_beyond_its_mean_slope_meV": [222, 88, 0, -2, -6], "charge_+1": {"change_in_formation_energy_meV": [1215, 586, 0, -502, -1016], "the_same_at_the_conduction_band_meV": [1639, 824, 0, -829, -1667], "mean_distance_from_Y_to_its_5_nearest_O_Å": [2.134, 2.147, 2.161, 2.174, 2.188], "mean_distance_from_Mg_to_its_4_nearest_O_Å": [1.886, 1.898, 1.911, 1.925, 1.939]}, "charge_0": {"change_in_formation_energy_meV": [1020, 509, 0, -509, -1029], "mean_distance_from_Y_to_its_5_nearest_O_Å": [2.132, 2.145, 2.157, 2.17, 2.182], "mean_distance_from_Mg_to_its_4_nearest_O_Å": [1.914, 1.927, 1.94, 1.953, 1.967]}, "charge_-1": {"change_in_formation_energy_meV": [1024, 532, 0, -611, -1212], "mean_distance_from_Y_to_its_5_nearest_O_Å": [2.111, 2.123, 2.135, 2.147, 2.16], "mean_distance_from_Mg_to_its_6_nearest_O_Å": [1.992, 2.004, 2.017, 2.031, 2.044]}, "(+1/0)_above_the_valence_band_eV": [0.215, 0.332, 0.41, 0.403, 0.396], "(0/-1)_between_different_centres_above_the_valence_band_eV": [1.105, 1.125, 1.101, 0.999, 0.919]}, "uniaxial_stress_along_[1 0 0]_unless_another_is_named": {"strain_%": [-1.0, 0.0, 1.0], "stress_GPa": [-4.3, 0.0, 4.23], "volume_change_per_unit_strain": 0.53, "band_gap_eV": [8.242, 8.17, 8.053], "rise_of_the_valence_top_beyond_its_mean_slope_meV": [40, 0, 0], "charge_+1": {"direction": ["[1 0 0]", null, "[1 1 0]"], "change_in_formation_energy_meV": [180, 0, -222], "the_same_at_the_conduction_band_meV": [252, 0, -339], "mean_distance_from_Y_to_its_5_nearest_O_Å": [2.157, 2.161, 2.168], "mean_distance_from_Mg_to_its_4_nearest_O_Å": [1.906, 1.911, 1.916]}, "charge_0": {"direction": ["[1 0 0]", null, "[1 1 0]"], "change_in_formation_energy_meV": [146, 0, -217], "mean_distance_from_Y_to_its_5_nearest_O_Å": [2.154, 2.157, 2.164], "mean_distance_from_Mg_to_its_4_nearest_O_Å": [1.936, 1.94, 1.944]}, "charge_-1": {"direction": ["[1 0 0]", null, "[0 1 0]"], "change_in_formation_energy_meV": [160, 0, -233], "mean_distance_from_Y_to_its_5_nearest_O_Å": [2.132, 2.135, 2.142], "mean_distance_from_Mg_to_its_6_nearest_O_Å": [2.013, 2.017, 2.023]}, "(+1/0)_above_the_valence_band_eV": [0.376, 0.41, 0.415], "(0/-1)_between_different_centres_above_the_valence_band_eV": [1.115, 1.101, 1.085]}}, "run_times": ["HSE06 relaxation and search for lower states of the perfect supercell, in the DFT code (190 atoms): 35 s on one H200.", "HSE06 relaxation and search for lower states, in the DFT code, 3 runs (190 atoms): 27 to 36 s each on one H100.", "HSE06 relaxations and searches for lower states under strain of the perfect supercell, in the DFT code (190 atoms): 43 s on one H100.", "HSE06 relaxations and searches for lower states under strain of the perfect supercell, in the DFT code, 4 runs (190 atoms): 38 to 74 s each on one H200.", "HSE06 relaxations and searches for lower states under strain, in the DFT code, 3 runs (190 atoms): 162 to 207 s each on one H100.", "DD-r²SCAN relaxation and search for lower states of the perfect supercell, in the DFT code (190 atoms): 36 s on one H200.", "DD-r²SCAN relaxation and search for lower states, in the DFT code, 3 runs (190 atoms): 37 to 79 s each on one H100.", "r²SCAN relaxation and search for lower states of the perfect supercell, in the DFT code (190 atoms): 118 s on 8 vCPUs (AMD EPYC).", "r²SCAN relaxation and search for lower states, in the DFT code, 3 runs (190 atoms): 154 to 538 s each on 8 vCPUs (AMD EPYC 9755).", "HSEsol relaxation and search for lower states of the perfect supercell, in the DFT code (190 atoms): 35 s on one H200.", "HSEsol relaxation and search for lower states, in the DFT code, 3 runs (190 atoms): 37 to 55 s each on one H100."]}